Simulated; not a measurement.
{"formula": "V12Rh3Si", "space_group": "Pmmm", "property": "plasma frequency and Fermi velocity", "method": {"name": "r²SCAN", "program": "The DFT code and BoltzTraP2 26.3.1", "known_error": "In our tests on 28 metals, its plasma frequencies missed the measured ones by 13% in the median and were mostly too high, most of all in the magnets Fe and FeSn, at 1.7 and 2.6 times the measured."}, "notes": ["BoltzTraP2 interpolated the bands from 1160 irreducible k-points. The sums over the Fermi surface are at 300 K, without spin–orbit coupling. The plasma frequency is Drude's, unscreened. All electrons are taken to have one mean free path λ, which isn't calculated. Correlations that make electrons heavier are left out."], "values": {"plasma_frequency_eV": 2.43, "rms_fermi_velocity_1e5_m_per_s": 2.04, "resistivity_times_mean_free_path_1e-16_ohm_m2": 18.6, "lowest_plasma_frequency_eV": 1.58, "highest_plasma_frequency_eV": 2.78, "resistivity_times_mean_free_path_along_best_axis_1e-16_ohm_m2": 14.5, "resistivity_times_mean_free_path_along_worst_axis_1e-16_ohm_m2": 39.7}, "structure": {"cell": {"a": 4.717, "b": 4.732, "c": 9.475}, "sites": [["V", "2i", 0.2509, 0, 0], ["V", "2j", 0.252, 0, 0.5], ["V", "2r", 0, 0.5, 0.1212], ["V", "2r", 0, 0.5, 0.3719], ["V", "4v", 0.5, 0.2503, 0.2553], ["Rh", "1f", 0.5, 0.5, 0], ["Rh", "2q", 0, 0, 0.2475], ["Si", "1h", 0.5, 0.5, 0.5]], "relaxed_in": "r²SCAN", "starting_structure": "a guess, made by putting other elements into another crystal's structure, and relaxing or resizing it with learned potentials"}, "ground_state": {"method": "r²SCAN", "program": "dft", "energy_above_hull_meV_per_atom": 2, "magnetic_order": "none"}, "notes_on_the_results": {"notes": ["The plasma frequency is 2.78 eV along b, 2.74 along a and 1.58 along c, with a root mean square of 2.43. On their own k-mesh, these sums have 0.72 states per eV and atom at the Fermi level.", "The resistivity times λ is 14.5 × 10⁻¹⁶ Ω m² along b, 15.0 along a and 39.7 along c, with a harmonic mean of 18.6."]}, "run_times": {"this_property": ["r²SCAN single point with band energies, 8 runs (16 atoms, 216 k-points): from 15 s (bands at 80 k-points) to 48 s (bands at 420 k-points) on 16 vCPUs (AMD EPYC), summing to 4.3 min.", "BoltzTraP2, band interpolation and Boltzmann transport, 4 runs (16 atoms): from 4 s (11 bands, 80 irreducible k-points) to 11 s (12 bands, 1,160 irreducible k-points) on 4 vCPUs (AMD EPYC), summing to 25 s.", "Together these used 71 vCPU-minutes."]}}